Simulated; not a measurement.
{"formula": "La10NiSi5", "space_group": "Fmm2", "property": "magnetic ground state among collinear orders", "method": {"name": "r²SCAN", "program": "dft", "known_error": "On metals with no moment on V to Ni or in an f shell in our tests, it told rightly whether a magnet has a net moment or is an antiferromagnet in 4 of 7, gave moments to 7 of 18 that have no magnetic order, and made weak magnets' moments several times too large. Its competing phases and elements may have used any of our builds. Put on one zero, their energies agreed within 0.13 meV per atom in nine of ten, but about one magnetic run in fifty ended in another state."}, "notes": ["The moments are spins alone, and a site's is that within a sphere whose radius is about 0.4 of its atom's shortest bond.", "A label such as La1 counts that element's sites, in the structure's order.", "r²SCAN can give a metal moments that are too large, or that the real one lacks, and can choose the wrong order."], "caution": "Some of these results are doubtful; see the notes after them.", "structure": {"cell": {"a": 11.001, "b": 14.44, "c": 11.345}, "sites": [["La", "8c", 0, 0.144, 0], ["La", "8c", 0, 0.1582, 0.34], ["La", "8d", 0.2127, 0, 0.447], ["La", "16e", 0.1745, 0.1447, 0.681], ["Ni", "4a", 0, 0, 0.583], ["Si", "4a", 0, 0, 0.7954], ["Si", "8b", 0.25, 0.25, 0.4279], ["Si", "8d", 0.1125, 0, 0.1785]], "relaxed_in": "r²SCAN", "starting_structure": "a guess, made by putting other elements into another crystal's structure, and relaxing or resizing it with learned potentials"}, "values": {"magnetic_order": "antiferromagnetic", "kind_of_order_is_decided_in_this_method": true, "net_moment_μB_per_formula_unit": 0.0, "site_moments_μB": {"La1": [0.04, -0.04], "La2": [0.19, -0.19], "La3": [0.1, -0.1], "La4": [0.07, -0.07]}, "list_of_orders": [{"order": "spins opposed in all of the La2–La2 pairs at 6.13 Å and all at 6.29 Å", "energy_meV_per_magnetic_atom": -4.6}, {"order": "the ground state's order (spins opposed in none of the La2–La2 pairs at 6.13 Å and all at 6.29 Å)", "energy_meV_per_magnetic_atom": -2.1}, {"order": "spins opposed in all of the La2–La4 pairs at 6.01 Å, half of the La2–La2 pairs at 6.13 Å and half at 6.29 Å", "energy_meV_per_magnetic_atom": -0.3}, {"order": "parallel spins", "energy_meV_per_magnetic_atom": 0}]}, "ground_state": {"method": "r²SCAN", "program": "dft", "energy_above_hull_meV_per_atom": 8}, "notes_on_the_results": {"notes": ["By their coarse meshes of k-points, the list's energies can be several meV off.", "Spins are parallel out to 4.68 Å, and opposed in all of the La3–La3 pairs at 5.73 Å and in all of the La2–La3 pairs at 5.92 Å. The spins form (001) layers 1.2 to 4.5 Å apart, two up and two down.", "This is the lowest state found from 11 collinear starts. The list's distances and energies, per magnetic atom, are from rougher runs with fewer k-points, on the structure relaxed from parallel spins. With the two compared states relaxed and with the full k-points, this state lies 5.6 meV per magnetic atom below parallel spins. The order that is lowest in the list ends 0.2 meV per magnetic atom above this one. The list leaves out further states, from +1.7 up. The atoms that count as magnetic here are 2/5 of the La."]}}